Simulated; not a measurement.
{"property": "binding of a point defect to a dislocation", "host": "W", "host_structure": "bcc", "dislocation": "1/2⟨111⟩ screw dislocation", "burgers_vector": "1/2⟨111⟩, 2.73 Å long", "line": "⟨111⟩", "defect": "S in place of W", "series": ["Substitutes for W, and its vacancy, at the 1/2⟨111⟩ screw dislocation in W, by defect", "S in place of W at the dislocations of W, by dislocation", "Substitutional S at the 1/2⟨111⟩ screw dislocation in bcc elements, by host"], "definition": "The defect's energy in the perfect crystal less that at its best place found at the core, each over the same cell without it, so that a positive value means attraction. The defect is defined by the atoms added and removed, and may take any shape.", "cell": "A periodic cell of 693 atoms, 8.2 Å long along the line, has two straight dislocations of opposite sign. Each lies 24 Å from the nearest other, and the cell was strained to cancel its mean normal stresses across the line, which leaves shear stresses of up to 0.2 GPa. One dislocation takes the defect.", "method": "Plane-wave PAW DFT in our DFT code, at 0 K, with no vibrations or spin–orbit coupling. Every run has a cutoff of 330 eV (the middle of its fade, and below the program's default for many elements), with our DFT code's larger frozen core for W, and Gaussian smearing of 0.25 eV. PBEsol relaxed the structures, at its own lattice. The values in r²SCAN and RPBE are single points on those, scaled to each one's own volume. Each supercell's energy follows our DFT code's search for lower electronic states, magnetic ones included. The reference is a perfect supercell of 216 atoms with the same length along the line. Forces are under 0.02 eV/Å, with the atoms over 11 Å across the line from the defect held, on a 1×1×2 k-mesh that is shifted by a quarter step. Half-shifted meshes of 2×2×8 and 3×3×8 in the two cells, run from the same moments with no new search, change PBEsol's binding by -0.03 eV, which is added to each method's value. They also decide between places within 0.08 eV.", "search": "At the core the learned potential PET-MAD made 22 relaxations, from unlike sites and from random leaps. DFT relaxed 5 structures: the lowest of those and some sites picked for their strain or bonding. The perfect crystal was searched likewise, with 1 in DFT.", "known_errors": "This kind of calculation narrowly missed its check against measurements. r²SCAN gave 9 of 13 bindings within a factor of 1.5 (median error 18%), while H in Al, N in Fe, O in Ta and Ag in Al were 36 to 70% too weak. Differences between like cases had 13 of 16 signs right, but a median error of 53%, where 50% was allowed. That covers only the hosts Al, Fe, Ni, Cu, Ag, Ta and W. In a test with embedded-atom potentials, this cell bound a vacancy 0% more strongly in W and 6% more strongly in Fe than a cell over twice as wide. In 5 DFT repeats, a line at least half as long again changed the binding by 0.015 eV (3%) on average. In 11 random cases, a search twice as wide and from another seed changed none by over 0.03 eV (3%). On nine bindings in Al, Cu, Mo and W, eight of them in smaller cells, r²SCAN in VASP differed by 0.012 eV (2%) on average, and by at most 0.035 eV (9%). On 27 in Al, Nb and Ta it differed by 0.029 eV (4%) on average, and most for Fe, whose moments differed too: by 0.12 eV (14%) in Ta, and by 0.23 eV in Nb, where our DFT code found no binding. In 58 tests of r²SCAN, PBEsol and RPBE on small cells, these settings gave forces within 0.5% of those at 600 eV with the default cores.", "binding_energy_eV": {"PBEsol": 1.15, "r²SCAN": 1.35, "RPBE": 1.12}, "agreement": "All find attraction. They span 0.23 eV, or 19% of their mean size.", "by_place": {"about": "PBEsol's binding at each unlike place that it relaxed, on the relaxations' mesh, plus the finer meshes' change of the best place's binding. So the other rows can be 0.1 eV off.", "columns": ["x from the core's middle (Å)", "y", "the clean site's volume (% over the crystal's)", "nearest atoms", "binding (eV)"], "rows": [[0.0, 1.7, 3.4, "10 W at 2.52–2.99 Å", 1.15], [-0.3, 1.2, 3.4, "10 W at 2.49–3.11 Å", 1.14], [2.5, 1.8, 1.4, "9 W at 2.46–3.03 Å", 0.84], [-14.0, -9.4, 0.1, "9 W at 2.49–3.00 Å", 0.04], [-12.8, -11.7, 0.1, "9 W at 2.49–2.97 Å", 0.02, "between the dislocations"]]}, "structures_in_PBEsol": {"about": "Of the main states. Atoms are given in Å from the guest, with z along the line, and at the core y normal to {110}. The crystal's nearest neighbours are 2.73 Å apart. A Löwdin charge depends on its basis, and suits only a comparison of the two places.", "clean_core": {"atoms_unlike_the_crystal's_by_common_neighbour_analysis_in_2.73_ang_of_line": {"other": 3}}, "at_the_core": {"ang_from_the_core's_middle": 1.7, "clean_site's_Voronoi_volume_percent_over_the_crystal's": 3.4, "nearest_atoms": "10 W at 2.52–2.99 Å", "ang_off_its_site": 0.26, "host_atoms_that_moved_over_0.3_bonds": 0, "Lowdin_charge_e": -0.02, "moment_added_to_the_cell_muB": 0.0, "atoms": ["S 0.00 0.00 0.00", "W 1.28 1.91 -1.03", "W -1.25 1.95 1.11", "W -2.57 -0.28 -0.20", "W 0.06 -0.25 2.60", "W 2.57 -0.26 0.41", "W -1.30 1.98 -1.64", "W -1.25 -2.49 -0.75", "W 0.11 -0.24 -2.91", "W 1.29 -2.52 0.88", "W 1.36 2.03 1.73", "W 1.36 -2.55 -1.86", "W -1.33 -2.57 2.01", "W 2.70 -0.29 -2.33", "W -2.65 -0.29 2.53", "W -2.62 -0.28 -2.95"]}, "in_the_perfect_crystal": {"nearest_atoms": "9 W at 2.48–2.98 Å", "ang_off_its_site": 0.38, "host_atoms_that_moved_over_0.3_bonds": 0, "Lowdin_charge_e": 0.04, "moment_added_to_the_cell_muB": 0.0, "atoms": ["S 0.00 0.00 0.00", "W -1.11 -1.93 1.11", "W -2.37 0.28 -0.70", "W 1.44 -1.92 -0.69", "W 0.17 0.29 -2.52", "W -1.14 -1.99 -1.65", "W 0.16 0.27 2.94", "W -1.12 2.50 1.11", "W 2.74 0.27 1.11", "W 1.45 2.50 -0.72", "W -2.43 0.30 2.06", "W 1.48 -1.96 2.07", "W -1.12 2.55 -1.63", "W 2.78 0.30 -1.63", "W 1.46 2.51 2.03"]}}, "run_times": ["PBEsol relaxation of the host alone in the dipole's cell, with a search for lower electronic states, in our DFT code (693 atoms): 180 s on one H200.", "a search of a defect's sites and shapes, with the learned potential PET-MAD, 2 runs (216 to 693 atoms): 87 to 141 s each on 16 vCPUs (AMD EPYC).", "PBEsol relaxation of the defect in the dipole's cell, with a search for lower electronic states, in our DFT code, 5 runs (693 atoms): 175 to 188 s each on one H100.", "PBEsol single point of the host alone in the dipole's cell, on a finer mesh, in our DFT code (693 atoms): 131 s on one H100.", "PBEsol single point of the defect in the dipole's cell, on a finer mesh, in our DFT code, 2 runs (693 atoms): 202 to 227 s each on one H100.", "r²SCAN single point of the defect in the dipole's cell, with a search for lower electronic states, in our DFT code (693 atoms): 246 s on one H100.", "r²SCAN single point of the host alone in the dipole's cell, with a search for lower electronic states, in our DFT code (693 atoms): 254 s on one H200.", "RPBE single point of the defect in the dipole's cell, with a search for lower electronic states, in our DFT code (693 atoms): 145 s on one H100.", "RPBE single point of the host alone in the dipole's cell, with a search for lower electronic states, in our DFT code (693 atoms): 140 s on one H200.", "PBEsol relaxation of the host alone in the perfect supercell, with a search for lower electronic states, in our DFT code (216 atoms): 1,036 s on 8 vCPUs (AMD EPYC).", "PBEsol relaxation of the defect in the perfect supercell, with a search for lower electronic states, in our DFT code (216 atoms): 1,478 s on 8 vCPUs (AMD EPYC).", "PBEsol single point of the host alone in the perfect supercell, on a finer mesh, in our DFT code (216 atoms): 25 s on one H200.", "PBEsol single point of the defect in the perfect supercell, on a finer mesh, in our DFT code (216 atoms): 24 s on one H100.", "r²SCAN single point of the defect in the perfect supercell, with a search for lower electronic states, in our DFT code (216 atoms): 28 s on one H100.", "r²SCAN single point of the host alone in the perfect supercell, with a search for lower electronic states, in our DFT code (216 atoms): 1,299 s on 8 vCPUs (AMD EPYC).", "RPBE single point of the defect in the perfect supercell, with a search for lower electronic states, in our DFT code (216 atoms): 18 s on one H100.", "RPBE single point of the host alone in the perfect supercell, with a search for lower electronic states, in our DFT code (216 atoms): 767 s on 8 vCPUs (AMD EPYC)."]}